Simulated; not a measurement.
{"property": "local vibrational modes of a defect", "host": "polar orthorhombic HfO₂", "formula": "HfO2", "defect": "N on a site of O paired with Y on a site of Hf", "symbol": "N_O–Y_Hf", "charge": "0", "space_group_of_the_host": "Pca2_1", "series": ["Local modes of N on a site of O paired with another defect, in polar orthorhombic HfO₂", "Local modes of N_O–Y_Hf in polar orthorhombic HfO₂, by charge", "Local modes of N_O–Y_Hf(0) across hosts"], "method": "Every value is calculated by DFT, and not measured, in the plane-wave PAW program VASP 6.6.1, and is in the meta-GGA r²SCAN unless it's under another method's name. The cell has 96 sites, on the lattice of r²SCAN in our DFT code, with one mean-value k-point, a cutoff of 500 eV and the PAW files Hf_sv_GW, N_GW_new, O_GW_new and Y_sv. Each run began with a rough one in PBEsol. The form and spin that it starts from were the lowest at this charge in HSE06, in a search of many sites, shapes and spins in our DFT code, on an earlier build, in which this charge is stable for some Fermi levels. That leaves out states whose carrier spreads into the host's bands. Such a search misses a lower form in about 4% of cases. r²SCAN relaxed that start, and moved the light atom (N#1) by ±0.02 Å along three axes. The other force constants began as the perfect supercell's in r²SCAN, with guessed springs for new bonds. Those that a local mode needs were then calculated, by further moves along it, until at least 95% of it lay along calculated moves. That analysis is by our own code. To compare methods, the screened hybrid HSE06 and the GGAs PBEsol and RPBE were each set to relax the defect in that cell, and to move it there along the highest of those modes, up to three (only the highest of a degenerate set), allowing for a small change in their shape. All keep that one lattice. Each method's own would change its values. There is no dispersion term, spin–orbit coupling, temperature or zero-point expansion of the lattice.", "lab_check": "For modes of heavier atoms, r²SCAN passed a check against 45 measured lines in semiconductors, with none in an oxide. It found no mode for one. Its harmonic values of the rest were 2.0% off on average and 9% at worst, and its changes between defects in one host were 8% off, with the right sign in 269 of the 270 that were over 3%. HSE06 was about 2% off, and PBEsol and RPBE 3 to 4% too low. Over both H and heavier atoms, 45 isotope shifts were 4.6% off. Most of the measured lines were read in abstracts, reviews and tables, and no mode in a gap of the host's bands was among them.", "known_error": "In 95 defects in oxides, nitrides and other crystals with wide gaps, a cell of about twice this size changed local modes by 0.5% on average and 2.6% at most, but for one that relaxed otherwise. A 2×2×2 k-mesh changed those of about 120 defects by 0.2% on average and 3% at most. Harder PAW files at 950 eV changed 115 defects' modes by 0.5% on average and 7% at most. Moving every atom changed three defects' by at most 0.2%. A mode near a band's edge can count as local in one cell and not in another, and one can be missed if it's weakly localised, above all in a gap, or if it lies mostly on a displaced neighbour. Under 1,000 cm⁻¹ HSE06's values, which come from its forces, are now and then rough. ", "definitions": "A local mode here lies outside the perfect crystal's phonon bands (over 1% above their top, or in a gap and 2.5% clear of them), and has at least 30% of its kinetic energy on the light atoms and their neighbours. The defect's other atoms may have modes of their own, which are given apart, and only where they were calculated and lie over 2% above the bands. The point group is that of the atoms within about 3 Å of the defect, to 0.05 Å. Modes that it makes degenerate are given as one, at their mean, since the cell's shape and its k-points can split them, and can lower the point group too. Wavenumbers are harmonic unless they're called anharmonic, and are for each element's commonest isotope. Whether a mode shows in infrared absorption or Raman scattering isn't calculated. A light atom's force constants and own wavenumbers are with every other atom held, along its three principal axes, and aren't lines of a spectrum. Its quartiles are those of the wavenumbers among which its kinetic energy along that axis is shared once all atoms move. Inside the host's bands these are rough, since they rest mostly on the perfect crystal's force constants, and are no sharp lines. A small v is a vacancy.", "structure_in_r²SCAN": {"shape": "One N lies 0.52 Å from a 3-fold site of O, with 1 O at 1.55 Å, 3 Hf at 2.12 to 2.87 Å and 1 Y at 2.41 Å. One Y lies on a 7-fold site of Hf, with 7 O at 2.15 to 3.04 Å and 1 N at 2.41 Å. Those two atoms are 2.41 Å apart. Of the host's other atoms, these have drawn apart: Hf–O from 2.14 to 2.89 Å.", "point_group": "C1", "atoms_Å": {"N#1": "0.000 0.000 0.000", "O#2": "-1.501 -0.380 -0.061", "Hf#3": "1.323 -1.510 0.691", "Hf#4": "-1.297 1.494 0.784", "Y#5": "0.988 1.215 -1.827", "Hf#6": "-1.549 -1.465 -1.928"}, "largest_force_left_eV/Å": 0.006}, "electrons_in_r²SCAN": {"net_spin_μB": 0, "least_gap_within_one_spin_at_the_k_point_eV": 3.66, "energies_of_other_net_spins_above_it_unrelaxed_eV": {"2 μB": 3.09}}, "top_of_the_host's_phonon_bands_in_r²SCAN": "786 cm⁻¹, from the force constants of a perfect cell of 144 sites. Those lack the long-range field of the longest longitudinal optical waves, which may lie higher, or in a gap. Without that field a gap among the optical bands can also close, and a mode in it then isn't listed.", "local_modes": [{"r²SCAN_wavenumber_cm⁻¹": 815, "degeneracy": 1, "lies": "4% above the host's phonon bands, but so near them that the longest longitudinal optical waves, which the cell lacks, may reach it", "shares_of_its_kinetic_energy": {"N#1": 0.58, "O#2": 0.25}, "moves_for_a_longest_of_1": {"N#1": "0.92 -0.40 0.01", "O#2": "-0.48 -0.35 -0.17"}, "changes_of_bonds_with_those_moves": {"N#1–O#2": 1.35, "N#1–Hf#3": -0.88, "N#1–Hf#4": 0.86, "N#1–Y#5": -0.18, "N#1–Hf#6": 0.29}, "isotopes_in_r²SCAN": [{"change": "¹⁵N in place of ¹⁴N at N#1", "wavenumber_cm⁻¹": 800, "shift_cm⁻¹": -14.8}, {"change": "¹⁸O in place of ¹⁶O at O#2", "wavenumber_cm⁻¹": 804, "shift_cm⁻¹": -10.4}], "by_method_cm⁻¹": {"r²SCAN": 815, "HSE06": 870, "PBEsol": 821, "RPBE": 798}, "methods'_range_as_%_of_their_mean": 8.7}], "light_atoms_in_r²SCAN": [{"atom": "N#1", "neighbours_Å": {"O#2": 1.549, "Hf#3": 2.124, "Hf#4": 2.129, "Y#5": 2.406, "Hf#6": 2.874}, "principal_axes": [{"axis": "-0.82 0.57 -0.02", "force_constant_eV/Å²": 26.3, "own_wavenumber_cm⁻¹": 714, "quartiles_cm⁻¹": [620, 810, 810]}, {"axis": "0.56 0.80 -0.24", "force_constant_eV/Å²": 13.8, "own_wavenumber_cm⁻¹": 518, "quartiles_cm⁻¹": [290, 560, 640]}, {"axis": "0.12 0.21 0.97", "force_constant_eV/Å²": 9.33, "own_wavenumber_cm⁻¹": 426, "quartiles_cm⁻¹": [350, 430, 490]}]}], "bonds_by_method_Å": {"N#1–O#2": {"r²SCAN": 1.549, "HSE06": 1.511, "PBEsol": 1.524, "RPBE": 1.559}}, "host_crystal": {"primitive_cell_Å": ["0.0000 5.0301 0.0000", "0.0000 0.0000 5.0588", "5.2461 0.0000 0.0000"], "supercell_matrices": {"96 sites": [[0, 0, 2], [1, 2, 0], [-2, 0, 1]]}}, "run_times": ["r²SCAN relaxation, force constants and local modes, in VASP, in the small cell (96 atoms): 2,974 s on 16 vCPUs (Intel Xeon).", "HSE06 relaxation and displacements, in VASP, in the small cell (96 atoms): 4,318 s on 32 vCPUs (Intel Xeon).", "PBEsol relaxation and displacements, in VASP, in the small cell (96 atoms): 859 s on 16 vCPUs (AMD EPYC).", "RPBE relaxation and displacements, in VASP, in the small cell (96 atoms): 858 s on 16 vCPUs (AMD EPYC).", "r²SCAN single point at another spin, in VASP, in the small cell (96 atoms): 305 s on 32 vCPUs (AMD EPYC)."]}